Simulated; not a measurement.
{"material": "Pnma PbBr₂(100) on Pnma Ca₂Si(100)", "family": "junctions of semiconductors and insulators", "design": {"substrate": "Ca2Si", "film": "PbBr2", "fit": 1}, "method": "One abrupt interface between two stoichiometric slabs in vacuum, at 0 K, with the film strained to the substrate. Indices are on the axes of each space group's standard setting. Each crystal was relaxed beforehand in r²SCAN+rVV10 in VASP. The learned potential PET-MAD ranked its faces and endings, and with D3 chose the arrangement, and but for magnetic metals and some other magnets set the film's thinning and inner displacements and each slab's far face, which DFT holds as they are. r²SCAN+rVV10 in our DFT code (PAW, 480 eV, dipole correction) relaxed up to 6 Å on each side of the interface, and the same atoms of each slab alone, for up to three pairs of endings. The values are those of the pair with the highest work of separation less the cost of its two cuts, which is the potential's less what the bare slabs gain in DFT. Band edges are those of the unstrained bulk crystals in HSE06, plus any spin–orbit shift, lined up by the atoms' potentials in each slab's middle, and followed to the interface along any field there. The spin–orbit shifts of PbBr₂ are HSE06's own, on that build. They're how far the whole zone's edges move, against the mean potential, when the coupling is turned on.", "check_against_measurements": {"summary": "The valence offsets were compared with published measurements on 103 pairs, whatever face was measured, and the conduction offsets on 40, many of them derived from measured gaps. They were 0.91 and 0.93 eV off (root mean square). Half of the valence offsets were within 0.38 eV, but 19 missed by over 1 eV, and the worst by 3.9 eV. Sorted afterwards, those with a face that is said to be made neutral by a partly filled plane, or with a warning of a field, did no better than predicting no change, and those with a gap of over 6 eV were about 1.2 eV off. The work and the dipole are unchecked. About a fifth of the library was added after this comparison: most of its magnets, ordered alloys and semimetals, every crystal of over 24 atoms, and those with Pr, Nd or a noble gas.", "properties": {"valence offset": {"bar": "missed, with a mean error in a change of 0.92 eV, against a bar of 0.35 and 1.76 for predicting no change", "least_change_taken_as_resolved": "0.95 eV"}, "conduction offset": {"bar": "missed, with a mean error in a change of 0.70 eV, against a bar of 0.35 and 1.42 for predicting no change", "least_change_taken_as_resolved": "0.95 eV"}}}, "warnings": ["Nothing tests how far the two crystals would react in time, or whether this interface could be grown. Other faces, endings or oxygen contents can give very different values."], "caution": "Some of these results are doubtful; see the notes after them.", "substrate": {"formula": "Ca2Si", "space_group": "Pnma", "lattice_lengths_A": [7.59, 4.809, 8.998], "face": "(100)", "cells_in_the_ending": 1, "outer_planes_before_relaxing": "Ca, Ca at 1.0 Å, Si₂ at 1.8 Å, Ca at 2.5 Å (the cut goes through a plane of Ca₂, and leaves it partly filled, with Ca)", "on_the_relaxed_bare_face": "each element's outermost atom lies at a depth of 0.0 Å for Ca and 1.1 Å for Si", "hse06_gap_eV": 0.68, "r2scan_rvv10_gap_without_spin_orbit_coupling_eV": 0.5, "spin_orbit_coupling_included": false, "bare_ionisation_energy_eV": 2.46, "bare_electron_affinity_eV": 1.78}, "film": {"formula": "PbBr2", "space_group": "Pnma", "lattice_lengths_A": [8.011, 4.732, 9.574], "face": "(100)", "cells_in_the_ending": 1, "outer_planes_before_relaxing": "Br, Br at 1.3 Å, Pb₂ at 2.1 Å (the cut goes through a plane of Br₂, and leaves it partly filled, with Br)", "on_the_relaxed_bare_face": "each element's outermost atom lies at a depth of 0.0 Å for Br and 1.8 Å for Pb", "note": "The lattice lengths are the unstrained crystal's, and the bare levels the strained film's.", "hse06_gap_eV": 3.39, "r2scan_rvv10_gap_without_spin_orbit_coupling_eV": 3.55, "spin_orbit_coupling_included": true, "bare_ionisation_energy_eV": 8.0, "bare_electron_affinity_eV": 4.61}, "fit": "2 cells of PbBr₂(100) on 2 of Ca₂Si(100), with [010] along [001], in 86.5 Å² and 132 atoms; the film is strained by +0.5% and −4.9% in the plane and +3.6% along its normal", "values": {"valence_offset_eV": -2.95, "conduction_offset_eV": -0.23, "work_of_separation_J_per_m2": 1.15, "shortest_distance_across_A": 2.82, "interface_dipole_eV": 2.59, "alignment": "staggered (type II), with the lower conduction edge in PbBr₂ and the higher valence edge in Ca₂Si"}, "standard_errors": {}, "definitions": {"valence_offset_eV": "The film's valence edge less the substrate's.", "conduction_offset_eV": "The film's conduction edge less the substrate's.", "work_of_separation_J_per_m2": "The energy to part the interface into two relaxed slabs, with the film still strained.", "shortest_distance_across_A": "The shortest distance between an atom of the substrate and one of the film.", "interface_dipole_eV": "How far joining raises the film's levels against the substrate's, from where a common vacuum level puts them."}, "search": ["the learned potential PET-MAD, with D3's dispersion, relaxed 32 placings of 2 pairs of endings, and has a work of separation of 1.16 J/m² for this one", "Ca₂Si ends, before relaxing and in one cell of its face, in Ca, Ca at 1.0 Å, Si₂ at 1.8 Å, Ca at 2.5 Å (the cut goes through a plane of Ca₂, and leaves it partly filled, with Ca)", "PbBr₂ ends, before relaxing and in one cell of its face, in Br, Br at 1.3 Å, Pb₂ at 2.1 Å (the cut goes through a plane of Br₂, and leaves it partly filled, with Br)"], "other_endings": ["in the same DFT with PbBr₂ ending in Br, Pb at 1.0 Å, Br₂ at 2.9 Å (the cut goes through a plane of Pb₂, and leaves it partly filled, with Pb), which ranks 0.34 J/m² behind: valence offset −2.60 eV, conduction offset +0.12 eV, dipole +2.44 eV and work of separation 0.80 J/m², with a bare ionisation energy of 7.50 eV for PbBr₂ and Br–Ca nearest across (its joined cell's furthest atom, of Pb, moved 3.97 Å; less sure, for a rearranged joined cell and the start of a reaction or of mixing)"], "bonding": "shortest distance across 2.82 Å (Pb–Si, the film's atom first); contacts within 1.17 times their covalent radii and 0.7 Å of both atoms' shortest: Pb–Si 2.3 per nm² at 2.82–2.99 Å, Br–Ca 11.6 per nm² at 2.90–3.10 Å, Pb–Ca 3.5 per nm² at 3.28–3.45 Å", "structure": {"cell_A": [[0.0, 8.998, 0.0], [-9.618, 0.0, 0.0], [0.0, 0.0, 57.6]], "symbols": "Ca Ca Si Si Ca Ca Ca Ca Si Si Ca Ca Ca Ca Si Si Ca Ca Ca Ca Si Si Ca Ca Ca Ca Si Si Ca Ca Ca Ca Si Si Ca Ca Ca Ca Si Si Ca Ca Ca Ca Si Si Ca Ca Ca Ca Si Si Ca Ca Ca Ca Si Si Ca Ca Ca Ca Si Si Ca Ca Ca Ca Si Si Ca Ca Br Br Pb Pb Br Br Br Br Pb Pb Br Br Br Br Pb Pb Br Br Br Br Pb Pb Br Br Br Br Pb Pb Br Br Br Br Pb Pb Br Br Br Br Pb Pb Br Br Br Br Pb Pb Br Br Br Br Pb Pb Br Br Br Br Pb Pb Br Br", "substrate_atoms": 72, "positions_from_the_learned_potential_A": [[-3.61, 7.29, 6.81], [-3.61, 3.65, 7.29], [-1.2, 5.55, 7.93], [-3.61, 0.95, 8.35], [-1.2, 8.47, 8.98], [-1.2, 2.9, 9.87], [-3.6, 6.11, 10.23], [-3.61, 0.68, 11.31], [-1.2, 8.06, 11.97], [-3.61, 3.56, 12.02], [-1.2, 5.18, 12.72], [-1.2, 1.61, 13.74], [-3.61, 7.39, 14.04], [-3.61, 3.82, 15.06], [-1.2, 5.44, 15.76], [-3.61, 0.94, 15.81], [-1.2, 8.32, 16.51], [-1.2, 2.89, 17.54], [-3.61, 6.11, 17.83], [-3.61, 0.68, 18.86], [-1.2, 8.06, 19.56], [-3.61, 3.56, 19.61], [-1.2, 5.18, 20.31], [-1.2, 1.61, 21.33], [-3.61, 7.39, 21.63], [-3.61, 3.82, 22.65], [-1.2, 5.44, 23.35], [-3.58, 0.92, 23.22], [-1.23, 8.3, 24.08], [-1.16, 3.03, 25.19], [-3.7, 6.07, 25.68], [-3.66, 0.65, 26.24], [-1.34, 8.08, 27.12], [-3.56, 3.45, 27.17], [-0.87, 5.31, 28.37], [-1.18, 1.94, 28.6], [-8.42, 7.29, 6.81], [-8.42, 3.65, 7.29], [-6.01, 5.55, 7.93], [-8.42, 0.95, 8.35], [-6.01, 8.47, 8.98], [-6.01, 2.9, 9.87], [-8.41, 6.11, 10.23], [-8.42, 0.68, 11.31], [-6.01, 8.06, 11.97], [-8.42, 3.56, 12.02], [-6.01, 5.18, 12.72], [-6.01, 1.61, 13.74], [-8.42, 7.39, 14.04], [-8.42, 3.82, 15.06], [-6.01, 5.44, 15.76], [-8.42, 0.94, 15.81], [-6.01, 8.32, 16.51], [-6.01, 2.89, 17.54], [-8.42, 6.11, 17.83], [-8.42, 0.68, 18.86], [-6.01, 8.06, 19.56], [-8.42, 3.56, 19.61], [-6.01, 5.18, 20.31], [-6.01, 1.61, 21.33], [-8.42, 7.39, 21.63], [-8.42, 3.82, 22.65], [-6.01, 5.44, 23.35], [-8.48, 0.91, 23.32], [-6.02, 8.36, 23.95], [-6.01, 3.07, 25.32], [-8.28, 6.09, 25.44], [-8.39, 0.58, 26.47], [-6.02, 8.0, 26.8], [-8.41, 3.54, 27.05], [-6.31, 5.6, 28.62], [-5.87, 1.48, 28.78], [-2.92, 3.58, 50.79], [-0.03, 1.33, 49.74], [-3.18, 1.34, 48.93], [-8.41, 3.57, 48.21], [-5.42, 3.57, 48.18], [-1.46, 3.57, 46.75], [-7.91, 1.33, 46.13], [-4.08, 1.32, 45.41], [-0.94, 1.31, 44.58], [-5.74, 3.56, 44.3], [-8.9, 3.57, 43.54], [-3.32, 3.6, 42.53], [-6.38, 1.32, 42.19], [-0.82, 1.34, 41.2], [-3.96, 1.36, 40.43], [-8.78, 3.6, 40.15], [-5.63, 3.6, 39.39], [-1.59, 3.56, 38.39], [-8.14, 1.34, 38.04], [-4.08, 1.32, 37.05], [-0.94, 1.31, 36.28], [-5.74, 3.56, 36.0], [-8.89, 3.66, 35.15], [-3.07, 3.68, 34.32], [-6.26, 1.44, 33.79], [-0.56, 1.06, 33.03], [-3.14, 1.25, 31.95], [-8.26, 3.14, 32.17], [-5.48, 3.62, 30.73], [-8.4, 0.95, 30.02], [-2.92, 8.08, 50.79], [-0.03, 5.83, 49.74], [-3.18, 5.84, 48.93], [-8.41, 8.07, 48.21], [-5.42, 8.07, 48.18], [-1.46, 8.07, 46.75], [-7.91, 5.83, 46.13], [-4.08, 5.82, 45.41], [-0.94, 5.81, 44.58], [-5.74, 8.06, 44.3], [-8.9, 8.07, 43.54], [-3.32, 8.1, 42.53], [-6.38, 5.82, 42.19], [-0.82, 5.84, 41.2], [-3.96, 5.86, 40.43], [-8.78, 8.1, 40.15], [-5.63, 8.1, 39.39], [-1.59, 8.06, 38.39], [-8.14, 5.84, 38.04], [-4.08, 5.82, 37.05], [-0.94, 5.81, 36.28], [-5.74, 8.06, 36.0], [-8.86, 7.95, 35.26], [-3.18, 8.0, 34.2], [-6.27, 5.76, 33.81], [-1.6, 3.72, 30.8], [-3.76, 5.83, 32.31], [-2.02, 7.98, 29.78], [-5.18, 7.93, 30.56], [-8.52, 6.05, 30.41]], "relaxed_positions_A": [[-3.61, 7.29, 6.81], [-3.61, 3.65, 7.29], [-1.2, 5.55, 7.93], [-3.61, 0.95, 8.35], [-1.2, 8.47, 8.98], [-1.2, 2.9, 9.87], [-3.6, 6.11, 10.23], [-3.61, 0.68, 11.31], [-1.2, 8.06, 11.97], [-3.61, 3.56, 12.02], [-1.2, 5.18, 12.72], [-1.2, 1.61, 13.74], [-3.61, 7.39, 14.04], [-3.61, 3.82, 15.06], [-1.2, 5.44, 15.76], [-3.61, 0.94, 15.81], [-1.2, 8.32, 16.51], [-1.2, 2.89, 17.54], [-3.61, 6.11, 17.83], [-3.61, 0.68, 18.86], [-1.2, 8.06, 19.56], [-3.61, 3.56, 19.61], [-1.2, 5.18, 20.31], [-1.2, 1.61, 21.33], [-3.61, 7.39, 21.63], [-3.61, 3.82, 22.65], [-1.2, 5.44, 23.35], [-3.59, 0.94, 23.2], [-1.19, 8.32, 24.01], [-1.13, 2.94, 25.17], [-3.56, 6.04, 25.62], [-3.57, 0.68, 26.15], [-1.25, 8.01, 26.93], [-3.58, 3.43, 27.16], [-0.91, 5.35, 28.4], [-1.4, 1.72, 28.73], [-8.42, 7.29, 6.81], [-8.42, 3.65, 7.29], [-6.01, 5.55, 7.93], [-8.42, 0.95, 8.35], [-6.01, 8.47, 8.98], [-6.01, 2.9, 9.87], [-8.41, 6.11, 10.23], [-8.42, 0.68, 11.31], [-6.01, 8.06, 11.97], [-8.42, 3.56, 12.02], [-6.01, 5.18, 12.72], [-6.01, 1.61, 13.74], [-8.42, 7.39, 14.04], [-8.42, 3.82, 15.06], [-6.01, 5.44, 15.76], [-8.42, 0.94, 15.81], [-6.01, 8.32, 16.51], [-6.01, 2.89, 17.54], [-8.42, 6.11, 17.83], [-8.42, 0.68, 18.86], [-6.01, 8.06, 19.56], [-8.42, 3.56, 19.61], [-6.01, 5.18, 20.31], [-6.01, 1.61, 21.33], [-8.42, 7.39, 21.63], [-8.42, 3.82, 22.65], [-6.01, 5.44, 23.35], [-8.38, 0.93, 23.46], [-5.96, 8.3, 24.05], [-6.06, 2.99, 25.23], [-8.43, 6.1, 25.43], [-8.31, 0.53, 26.78], [-5.72, 7.92, 27.02], [-8.45, 3.53, 26.95], [-6.24, 5.23, 28.39], [-5.58, 1.32, 28.97], [-3.02, 3.54, 50.7], [-0.13, 1.29, 49.65], [-3.28, 1.3, 48.84], [-8.51, 3.53, 48.12], [-5.52, 3.53, 48.1], [-1.57, 3.53, 46.66], [-8.02, 1.28, 46.04], [-4.19, 1.28, 45.32], [-1.04, 1.27, 44.49], [-5.84, 3.52, 44.21], [-9.0, 3.53, 43.45], [-3.42, 3.56, 42.44], [-6.48, 1.28, 42.11], [-0.92, 1.3, 41.11], [-4.06, 1.32, 40.34], [-8.88, 3.56, 40.06], [-5.73, 3.56, 39.3], [-1.69, 3.52, 38.3], [-8.24, 1.3, 37.95], [-4.18, 1.28, 36.97], [-1.04, 1.27, 36.19], [-5.84, 3.52, 35.91], [-9.04, 3.6, 35.02], [-3.16, 3.56, 34.29], [-6.39, 1.45, 33.85], [-0.69, 0.95, 32.72], [-3.54, 1.36, 32.38], [-8.49, 3.21, 32.02], [-5.48, 3.6, 30.78], [-8.39, 1.03, 29.79], [-3.02, 8.03, 50.7], [-0.13, 5.78, 49.65], [-3.28, 5.8, 48.84], [-8.51, 8.03, 48.12], [-5.52, 8.03, 48.1], [-1.57, 8.02, 46.66], [-8.02, 5.78, 46.04], [-4.19, 5.78, 45.32], [-1.04, 5.76, 44.49], [-5.84, 8.02, 44.21], [-9.0, 8.03, 43.45], [-3.42, 8.06, 42.44], [-6.48, 5.78, 42.11], [-0.92, 5.8, 41.11], [-4.06, 5.82, 40.34], [-8.88, 8.06, 40.06], [-5.73, 8.06, 39.3], [-1.69, 8.02, 38.3], [-8.24, 5.8, 37.95], [-4.18, 5.78, 36.97], [-1.04, 5.76, 36.19], [-5.84, 8.02, 35.91], [-8.98, 7.92, 35.15], [-3.24, 8.01, 34.22], [-6.3, 5.67, 33.82], [-1.68, 3.78, 30.77], [-3.93, 6.2, 31.75], [-3.33, 7.77, 28.81], [-5.81, 8.26, 31.27], [-8.4, 5.86, 30.31]], "largest_force_eV_per_A": 0.068}, "notes_on_the_results": {"warnings": ["Ca₂Si's bare levels, and so the dipole, are those of its partly filled plane, and may be far from a real surface's. So may the line-up, where the crystals hardly bond.", "PbBr₂'s bare levels, and so the dipole, are those of its partly filled plane, and may be far from a real surface's. So may the line-up, where the crystals hardly bond.", "The joined cell has next to no gap in r²SCAN, so the offsets depend on how the states there are filled.", "The joined cell has rearranged, moving an atom of Pb in PbBr₂ by 5.0 Å, and another search could end elsewhere.", "The crystals have begun to react or mix, and the values include that. These atoms have lost at least half of their shortest bonds to their own crystal, and are bonded to the other: 2 Br of PbBr₂ (from Pb to Ca) and 1 Pb of PbBr₂ (from Br to Si).", "The comparison with measurements had no search of the whole zone, and took every spin–orbit shift from r²SCAN, so it doesn't test how the edges of PbBr₂ are found here."]}, "run_times": ["structure search with the learned potential PET-MAD and D3 (132 atoms): 277 s on 16 vCPUs (AMD EPYC).", "r²SCAN+rVV10 potentials and edges of a bulk crystal in our DFT code, 2 runs (12 atoms): 5 to 7 s each on 16 vCPUs (AMD EPYC).", "HSE06 band edges of a bulk crystal in our DFT code, 2 runs (12 atoms): 11 to 19 s each on 16 vCPUs (AMD EPYC, Intel Xeon).", "r²SCAN+rVV10 relaxation of a slab in our DFT code, 5 runs (60 to 132 atoms): 50 to 1,339 s each on 16 vCPUs (AMD EPYC, Intel Xeon).", "r²SCAN+rVV10 single point of a slab in our DFT code, 5 runs (60 to 132 atoms): 21 to 454 s each on 16 vCPUs (AMD EPYC, Intel Xeon).", "HSE06 band edges of Ca₂Si, at listed points and over the zone, in our DFT code (12 atoms): 16 s on 16 vCPUs (Intel Xeon).", "HSE06 band edges of PbBr₂, at listed points and over the zone, in our DFT code (12 atoms): 16 s on 16 vCPUs (AMD EPYC).", "HSE06 band edges of PbBr₂ over the zone, without and with spin–orbit coupling, each started from r²SCAN, in our DFT code (12 atoms): 86 s on 16 vCPUs (Intel Xeon)."]}